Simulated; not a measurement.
{"formula": "Fr2TcF6", "space_group": "P-3m1", "property": "effective masses", "method": {"name": "r²SCAN without spin–orbit coupling or phonons, as the bare bands' conductivity masses, averaged over each edge's carriers at 300 K", "program": "The DFT code and BoltzTraP2 26.3.1"}, "notes": ["A carrier's mass is the harmonic mean over directions.", "The distance to the next band is the least at one k-point, among the states within 0.1 eV of the edge.", "The masses are averaged over magnetic domains.", "Spin–orbit coupling on its heavy atoms can change the masses markedly.", "The moments are held in their order, which a real crystal may have lost at 300 K. Another order, even of nearly the same energy, can halve or double a heavy mass.", "Values are capped at 50 mₑ. A heavier mass is only rough, and the interpolation's noise can make it far too light.", "The remaining notes are on the crystal's structure and ground state.", "Nearly all the compounds of Fr from which the hull is built are copies of like elements' compounds, so a missing competing phase is likelier than usual.", "r²SCAN can choose the wrong magnetic order, or give one to a crystal that really has none."], "caution": "Some of these results are doubtful; see the notes after them.", "values": {"electron_mass_mₑ": "over 50", "electron_masses_by_direction_mₑ": {"in the ab plane": "over 50", "along c": "over 50"}, "electron_density_of_states_mass_mₑ": 33, "effective_density_of_conduction_states_at_300_K_per_cm3": 4.7e+21, "distance_to_the_next_conduction_band_of_its_spin_eV": 0.0, "hole_mass_mₑ": "over 50", "hole_masses_by_direction_mₑ": {"in the ab plane": "over 50", "along c": "over 50"}, "hole_density_of_states_mass_mₑ": 27, "effective_density_of_valence_states_at_300_K_per_cm3": 3.6e+21, "distance_to_the_next_valence_band_of_its_spin_eV": 0.0}, "structure": {"cell": {"a": 6.397, "c": 5.082}, "sites": [["Fr", "2d", "1/3", "2/3", 0.2975], ["Tc", "1a", 0, 0, 0], ["F", "6i", 0.1464, 0.8536, 0.7877]], "relaxed_in": "r²SCAN", "starting_structure": "a guess, made by putting other elements into another crystal's structure, with its cell estimated from like compounds, by learned potentials and a fit to DFT's volumes"}, "ground_state": {"method": "r²SCAN", "program": "dft", "energy_above_hull_meV_per_atom": 0, "magnetic_order": "antiferromagnetic", "kind_of_order_is_decided_in_this_method": false}, "notes_on_the_results": {"notes": ["Electrons: 75 mₑ in the ab plane and 1200 along c, with a harmonic mean of 110. Their density-of-states mass, with all bands and valleys, is 32.9 mₑ. At the edge's own wavevector, the next band of its spin lies 0.04 eV higher. Among the states within 0.1 eV of the edge, that vertical distance falls to zero.", "Holes: 52 mₑ in the ab plane and 320 along c, with a harmonic mean of 72. Their density-of-states mass, with all bands and valleys, is 27.3 mₑ. At the edge's own wavevector, the next band of its spin lies 0.06 eV lower. Among the states within 0.1 eV of the edge, that vertical distance falls to zero.", "The magnetic cell is twice as large as the crystal's primitive cell. That folds the bands, so the next band can be the same one, brought from another wavevector.", "The interpolation failed our checks on a uniform k-mesh of 160 points, so these masses are from one of 1,176, with any finer points near the band edges.", "The remaining notes are on the crystal's structure and ground state.", "The magnetic order is undecided, since the lowest states are too close to rank with confidence.", "Without a U, the gap in r²SCAN of a compound with moments on an open d shell can be several times too narrow."], "on_the_method": {"known_error": "We have no test on magnets or on bands as narrow as its electrons' and holes', whose masses depend strongly on the functional, and whose real carriers often hop as small polarons."}}, "run_times": {"this_property": ["r²SCAN single point with band energies, 14 runs (18 atoms, 144 k-points, spin-polarised): from 20 s (bands at 36 k-points) to 10 min (bands at 548 k-points) on 16 vCPUs, summing to 32 min.", "BoltzTraP2, band interpolation and Boltzmann transport, 3 runs (18 atoms, 12 bands): from 7 s (50 irreducible k-points) to 47 s (845 irreducible k-points) on 4 vCPUs (AMD EPYC), summing to 62 s.", "Together these used 8.5 vCPU-hours."]}}